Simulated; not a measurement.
{"capacitor": "A film of polar (Pca2₁) HfO₂ (001), 8 cation planes thick, at the polar bulk's lattice, between W(110) electrodes, polarised upwards, with one O moved from the film's outermost layer into the electrode at the top face", "model": "It's a periodic stack at 0 K, which starts as one domain with abrupt, coherent interfaces, though the search may move their outermost anions. One slab of the electrode joins the film's top to the next image's bottom, which shorts the capacitor. The cell's area is 78.5 Å², each plane has 6 of the film's cations, and the electrodes are strained onto it. Unless a change is named, the film starts stoichiometric, with each face ending in half of a plane of O, one for each outermost cation. Polarisation is counted from the cubic fluorite's, with every O kept between its two planes of cations.", "method": "Plane-wave PAW DFT in VASP 6.6.1 at 520 eV, with 2 irreducible k-points, Gaussian smearing of 0.15 eV and no spin. For each face the learned potential PET-MAD proposed structures, from a basin-hopping search of the registry and the outermost atoms' places, at one orientation of the electrode. Where it found several low ones, they were ranked by three DFT steps each, in a film of 6 cation planes whose middle was held as in the bulk. The whole stack's atoms and its third cell vector were then relaxed in r²SCAN+rVV10, with PET-MAD proposing the steps. Every other method is a single point on that structure. In that relaxed stack PET-MAD tried 18 anions to take and 24 places for the atom. After three DFT steps its best starts had 0.06 eV and 0.00 eV over the one that was relaxed in r²SCAN+rVV10, as a neutral cell. The defect repeats every 79 Å² (1.3×10¹⁴ cm⁻²), with its nearest image 5.2 Å away. A defect can trade electrons with the electrodes, and a charged one is then a sheet of charge, which can cost more than a dilute one would. No atom enters or leaves the cell. Where atoms took each other's sites, the defect is given where it ended. The emptied site is carried with the cation planes beside it. The bands' shifts are those of the electrostatic potential at the cations. A barrier is the distance from the Fermi level to the film's band edge, extrapolated to its outermost cations along the straight line of the electrostatic potential at its middle's atoms, whose slope is the field. In a polar (001) fluorite that line is fitted with a tail from each face, which falls to 31% a plane, so its field is the one that the middle would have without the faces' distortions. r²SCAN+rVV10's edges are those of a crystal that repeats the film's middle, on a Γ-centred mesh and without spin–orbit coupling. A layer's offset is null where it lacks a fifth or more of the bulk's anions. The outermost layer has the O on both sides of the outermost cations.", "known_errors": "Against measurements of which electrode takes more oxygen from Hf₀.₅Zr₀.₅O₂, three of four pairs are in the right order, which just misses our mark. TiN rightly comes before RuO₂, Mo and Pt, but W wrongly comes after Pt, by 0.3 eV (9%). Faces of nearly the same energy can have very different barriers, and the search can miss a lower one. Between HfO₂, Hf₀.₅Zr₀.₅O₂ and ZrO₂ on one electrode, beyond the usual shift between those films, 30% of the barriers differed by over 0.25 eV (14% of their mean), and the worst by 2.5 eV, which can reverse the change on switching. So such a difference may come from the face that was found, and not from the film or electrode.", "numerical_checks": "The relaxation took 4 DFT points, and left a largest force of 0.038 eV/Å. A single point with spin, repeated with a tighter tolerance as it hadn't settled, ended with no moment over 0.05 µB.", "the_film's_bulk": {"lattice": "stress-free", "atoms_in_its_cell": 12, "that_cell's_r²SCAN+rVV10_edges_A": [5.221, 5.012, 5.035], "angles_deg": [90.0, 90.0, 90.0], "gaps_eV": {"r²SCAN+rVV10": 4.95, "PBEsol": 4.36, "LDA": 4.28, "RPBE": 4.54, "TASK": 5.82, "HSE06": 6.12}, "the_polar_phase's_r²SCAN+rVV10_polarisation_across_the_film_uC_per_cm2": 54.8, "its_PBEsol_optical_permittivity": 5.0}, "the_electrodes": {"crystal": "bcc W", "face": "W(110)", "r²SCAN+rVV10_bulk_a_b_c_A": [3.153, 3.153, 3.153], "principal_strains_to_fit_the_film_percent": [1.7, -0.1], "atomic_planes": 5, "atoms_in_its_first_plane": {"W": 11}}, "energy_to_make_it_eV": {"r²SCAN+rVV10": 3.46, "PBEsol": 3.1, "LDA": 2.94, "RPBE": 3.48, "the_methods_agree_in_sign": "yes", "PBEsol_on_a_finer_k-mesh": 3.2}, "without_the_defect": {"outcome": "It stays polar, with 107% of the bulk's polarisation across its middle.", "r²SCAN+rVV10_barriers_at_the_bottom_and_top_eV": {"for_electrons": [1.88, 2.36], "for_holes": [3.11, 2.63]}, "r²SCAN+rVV10_upward_field_MV_per_cm": 2.8}, "r²SCAN+rVV10_surroundings": {"the_emptied_site": {"height_above_the_bottom_cation_plane_A": 17.95, "its_nearest_atoms_before_A": "Hf 2.03; W 2.04; Hf 2.08; O 2.49; O 2.57; O 2.78; O 2.89", "and_after_A": "Hf 2.06; W 2.09; Hf 2.09; O 2.14; O 2.43; O 2.77; O 2.86"}, "the_moved_or_added_atom": {"height_above_the_bottom_cation_plane_A": 21.18, "its_nearest_atoms_A": "W 1.96; W 2.02; W 2.07; W 2.08; W 2.61; W 2.73", "Bader_charge_e": -1.18, "depth_past_the_electrode's_first_plane_of_metal_A": 1.18}, "electrons_that_the_electrode's_own_atoms_gain_at_the_bottom_and_top_by_Bader": [-0.03, -0.4], "cation_planes_from_the_bottom": {"height_A": [0.0, 2.49, 5.01, 7.53, 10.04, 12.55, 15.05, 17.52], "cations'_offset_above_their_layer's_anions_A": [null, 0.29, 0.3, 0.3, 0.3, 0.31, 0.31, null], "that_offset_in_the_bulk_A": [0.29, 0.29, 0.29, 0.29, 0.29, 0.29, 0.29, 0.29], "states_at_the_Fermi_level_per_eV_and_cation": [0.093, 0.0049, 0.00025, 1.8e-05, 4.4e-05, 0.00067, 0.0086, 0.2], "cations'_mean_Bader_charge_e": [2.44, 2.65, 2.65, 2.65, 2.66, 2.66, 2.65, 2.2], "that_offset_without_the_defect_A": [null, 0.29, 0.3, 0.3, 0.31, 0.31, 0.31, null], "the_defect's_shift_of_the_bands_against_the_Fermi_level_eV": [-0.03, -0.06, -0.08, -0.1, -0.11, -0.12, -0.14, -0.06]}}, "r²SCAN+rVV10_structure": {"formula": "O96Hf48W55", "cell_A": [[5.221, 0.0, 0.0], [0.0, 15.035, 0.0], [-1.13, 3.991, 31.708]], "only_these_atoms_are_printed": "those within 4.5 Å of the defect", "the_emptied_site_x_y_z_A": [0.81, 10.68, 17.95], "atoms_x_y_z_A": "Hf 5.04 9.84 15.03; Hf 2.43 12.60 15.09; O 3.34 10.86 15.58; O 0.80 11.46 15.95; O 1.32 8.91 16.35; O 3.89 13.60 16.35; O 3.89 8.54 16.37; O 1.28 13.91 16.45; Hf 0.19 2.62 17.48; Hf 5.20 12.51 17.51; Hf 2.71 9.90 17.52; Hf 0.12 7.71 17.61; O 4.77 0.65 17.61; O 2.15 1.95 17.71; O 3.37 11.73 17.95; O 1.55 6.30 18.35; W 4.96 0.36 19.57; W 2.34 2.31 19.78; W 3.24 11.63 19.99; W 0.87 10.26 19.99; W 4.51 3.55 20.07; W 3.79 8.93 20.08; W 1.66 4.88 20.09; W 1.47 7.60 20.09; W 2.76 14.33 20.17; W 0.42 12.96 20.21; O 0.20 1.37 21.18; W 3.62 1.40 22.21; W 3.22 4.18 22.28; W 1.30 0.01 22.29; W 0.39 5.56 22.30; W 0.91 2.89 22.31; W 4.14 13.63 22.32; W 4.65 3.48 24.47; W 2.27 2.11 24.47; W 5.11 0.72 24.48"}, "run_times": ["r²SCAN+rVV10 relaxation of the film's bulk crystal in VASP (12 atoms): 678 s on 32 vCPUs (AMD EPYC).", "r²SCAN+rVV10, PBEsol, LDA, RPBE, TASK band edges of the film's bulk crystal in VASP (12 atoms): 100 s on 32 vCPUs (AMD EPYC).", "HSE06 band edges of the film's bulk crystal in VASP (12 atoms): 1,671 s on 32 vCPUs (AMD EPYC).", "r²SCAN+rVV10 Berry phases and PBEsol optical permittivity of the film's bulk crystal in VASP (12 atoms): 1,045 s on 32 vCPUs (AMD EPYC).", "r²SCAN+rVV10 relaxation of an electrode's bulk crystal in VASP (2 atoms): 181 s on 16 vCPUs (AMD EPYC).", "search for an interface's structure with the learned potential PET-MAD, 2 runs (127 atoms): 709 to 821 s each on 32 vCPUs (AMD EPYC).", "first relaxation of a capacitor with the learned potential PET-MAD, 8 runs (163 to 199 atoms): 16 to 66 s each on 8 vCPUs (AMD EPYC, Intel Xeon).", "r²SCAN+rVV10 relaxation of a capacitor in VASP, with steps from PET-MAD, 10 runs (163 to 199 atoms): 1,490 to 6,269 s each on 32 vCPUs (AMD EPYC, Intel Xeon).", "search for a defect's site with the learned potential PET-MAD (199 atoms): 352 s on 32 vCPUs (Intel Xeon).", "r²SCAN+rVV10 single point of a capacitor in VASP, with Bader charges by critic2, 2 runs (199 atoms): 1,097 to 2,128 s each on 32 vCPUs (AMD EPYC).", "PBEsol, LDA, RPBE single points of a capacitor in VASP, 2 runs (199 atoms): 1,199 to 1,947 s each on 32 vCPUs (AMD EPYC, Intel Xeon).", "PBEsol single point of a capacitor in VASP, 2 runs (199 atoms): 1,078 to 1,862 s each on 32 vCPUs (AMD EPYC, Intel Xeon).", "r²SCAN+rVV10 single point of a capacitor with spin in VASP, 2 runs (199 atoms): 3,743 to 3,774 s each on 32 vCPUs (AMD EPYC, Intel Xeon).", "tighter r²SCAN+rVV10 single point of a capacitor with spin in VASP (199 atoms): 4,004 s on 32 vCPUs (Intel Xeon).", "TASK single point of a capacitor in VASP (199 atoms): 1,234 s on 32 vCPUs (AMD EPYC).", "r²SCAN+rVV10 band edges and Berry phase of a crystal that repeats the film's middle in VASP (12 atoms): 71 s on 32 vCPUs (Intel Xeon)."]}